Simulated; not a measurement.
{"property": "segregation of a dopant, solute or vacancy to a planar fault", "host": "SiC", "host_structure": "4H", "fault": "stacking fault (4,1) on (0 0 0 1)", "guest": "Te on a site of Si, neutral", "series": ["Guests on sites of Si at the stacking fault (4,1) on (0 0 0 1) in 4H-SiC"], "definition": "A segregation energy is that of the cell with the guest at a site, less that with it at the reference, 10.4 Å from the fault's middle. A negative one means that the fault binds the guest. The fault's numbers are Zhdanov's, counted towards the Si face. The record is for this charge alone, which needn't be the stable one. The perfect crystal has two unlike sites, and the reference is the lower, which is hexagonal. Far from the fault the cubic one lies 0.009 eV higher in r²SCAN, and that much of such a site's energy isn't the fault's doing.", "method": "r²SCAN in VASP 6.6.1, with plane waves and PAW, in a fixed periodic cell of 216 sites, in which the faults lie 23 Å apart and the guest 10.7 Å from its images. The learned potential PET-MAD, which knows no charge, relaxed 24 starts, with the guest or its neighbours pushed off each site. r²SCAN relaxed every atom, from each ideal site, and from six pushes of the guest or a neighbour, shaken and without symmetry. It took the PAW files C, Si and Te_GW, and our own optimiser moved the atoms. Any Bader charges are critic2's, on VASP's grid, and any moments are within the PAW spheres. The plane waves had a cutoff of 500 eV, with Gaussian smearing of 0.01 eV, and energies are taken to zero width. The k-mesh was 2×2×1, shifted off Γ. Each final structure was run with and without spin, unless it had closed shells and a gap of over 0.4 eV, and the lower state kept. HSE06 and PBEsol repeated the main sites as single points on r²SCAN's structures, at 500 and 500 eV. The structures were scaled by 1.001 for PBEsol, which brings the pure host to that functional's own volume. HSE06 began from r²SCAN's spin, at the one k-point (¼, ¼, ¼) and with a coarser grid for the orbitals, and its energies add r²SCAN's change from those to its own mesh and grid. There is no spin–orbit coupling, and no vibration or temperature. Neighbours are listed out to 2.30 Å, or to 1.22 times the nearest one's distance if that is more. The clean fault's and the perfect crystal's values are from smaller cells, with their own meshes and cutoffs.", "known_errors": "No segregation energy has been checked against a measurement. Wider or longer cells moved ten guests' energies by 0.003 eV (3%) on average, and at most by 0.019. A search with about three times the starts, and harder shakes, changed one of 32 cases drawn at random by over 0.01 eV: an interstitial H, by 0.08. None of those guests had a lone pair. Any checks and tests that are quoted were made in another program, our DFT code, on like cells. On 33 cases in semiconductors, the two programs' segregation energies differed on average by 0.005 eV (2%) in r²SCAN and 0.004 (2%) in HSE06, and at most by 0.04 of 1.5 eV.", "doubts": ["Some of these results are doubtful; see the notes after them."], "lowest_site_near_the_fault": {"height_ang": -2.21}, "sites": [{"height_ang": 0.31, "r2SCAN": {"without_the_guest": {"stacking": "cubic", "neighbours_ang": "3 C at 1.883, 1 C at 1.888"}, "neighbours_ang": "2 C at 2.078, 1 C at 2.090, 1 C at 2.226", "move_off_the_site_ang": 0.33, "bader_charge_e": 1.2, "gap_on_a_mesh_that_misses_the_band_edges_eV": 0.64}}, {"height_ang": -2.21, "r2SCAN": {"without_the_guest": {"stacking": "cubic", "neighbours_ang": "3 C at 1.883, 1 C at 1.888"}, "neighbours_ang": "2 C at 2.078, 1 C at 2.086, 1 C at 2.227", "move_off_the_site_ang": 0.32, "bader_charge_e": 1.2, "gap_on_a_mesh_that_misses_the_band_edges_eV": 0.6}}, {"height_ang": 2.82, "segregation_energy_eV": {"r2SCAN": -0.16}, "r2SCAN": {"without_the_guest": {"stacking": "hexagonal", "neighbours_ang": "3 C at 1.885, 1 C at 1.893"}, "neighbours_ang": "3 C at 2.082, 1 C at 2.265", "move_off_the_site_ang": 0.35, "bader_charge_e": 1.2, "gap_on_a_mesh_that_misses_the_band_edges_eV": 0.69}}, {"height_ang": -4.72, "r2SCAN": {"without_the_guest": {"stacking": "cubic", "neighbours_ang": "3 C at 1.882, 1 C at 1.888"}, "neighbours_ang": "1 C at 2.093, 2 C at 2.101, 1 C at 2.210", "bader_charge_e": 1.2, "gap_on_a_mesh_that_misses_the_band_edges_eV": 0.57}}, {"height_ang": -9.76, "segregation_energy_eV": {"r2SCAN": 0.009}, "r2SCAN": {"without_the_guest": {"stacking": "cubic", "neighbours_ang": "3 C at 1.882, 1 C at 1.887"}, "neighbours_ang": "1 C at 2.110, 2 C at 2.115, 1 C at 2.210", "move_off_the_site_ang": 0.35, "bader_charge_e": 1.2, "gap_on_a_mesh_that_misses_the_band_edges_eV": 0.57}}, {"height_ang": 10.38, "role": "the reference", "stands_at_eV": 0.0, "r2SCAN": {"without_the_guest": {"stacking": "hexagonal", "neighbours_ang": "3 C at 1.885, 1 C at 1.893"}, "neighbours_ang": "3 C at 2.094, 1 C at 2.266", "move_off_the_site_ang": 0.36, "bader_charge_e": 1.1, "gap_on_a_mesh_that_misses_the_band_edges_eV": 0.55}}], "relaxation_volume_at_the_reference_from_the_cell's_pressure_r2SCAN_ang3": 11.1, "clean_fault_r2SCAN": {"energy_mJ_per_m2": 15.2, "expansion_along_the_normal_ang": -0.001, "volume_for_each_site_ang3": 10.31}, "perfect_crystal_r2SCAN": {"space_group": "P6_3mc (186)", "unstrained_cell_to_which_the_indices_refer": {"a_ang": 3.076, "b_ang": 3.076, "c_ang": 10.071, "alpha": 90.0, "beta": 90.0, "gamma": 120.0}, "bulk_modulus_at_fixed_shape_and_sites_GPa": 228, "unstrained_gap_on_its_own_denser_mesh_eV": 2.61}, "structures_r2SCAN": {"about": "The atoms are those nearest the guest, in Å from it, with z along the fault's normal.", "cell_ang": [[9.228, -5.328, 0.0], [0.0, 10.655, 0.0], [0.0, 0.0, 22.658]], "at_a_height_of_0.31_ang": ["Te 0.000 0.000 0.000", "C -0.339 1.860 -0.863", "C 1.441 -1.223 -0.863", "C -0.344 -0.199 2.051", "C -1.820 -1.050 -0.736", "Si 1.286 2.527 -0.101", "Si 2.831 -0.150 -0.101", "Si 1.278 0.738 2.439", "Si 1.295 -2.902 -0.116", "Si -1.865 2.573 -0.116", "Si -0.283 1.668 -2.701", "Si 1.303 -1.079 -2.701", "Si -1.872 0.741 2.485", "Si -0.295 -1.992 2.485", "C 1.250 2.513 1.794", "C 2.802 -0.174 1.794", "C 2.811 1.623 -0.745", "Si -1.792 -1.034 -2.636", "Si -1.799 -2.829 -0.092", "Si -3.350 -0.143 -0.092"], "at_the_reference": ["Te 0.000 0.000 0.000", "C -1.796 -1.037 -0.277", "C 1.797 -1.039 -0.277", "C -0.001 2.075 -0.277", "C 0.000 0.000 2.266", "Si 1.550 -0.896 -2.175", "Si 0.000 1.790 -2.175", "Si -1.551 -0.896 -2.176", "Si 1.573 2.740 0.385", "Si 3.160 -0.007 0.385", "Si -1.586 -2.734 0.385", "Si 1.586 -2.734 0.385", "Si -3.160 -0.007 0.385", "Si -1.575 2.741 0.385", "C 1.550 0.895 -2.776", "C -1.550 0.895 -2.776", "C 0.000 -1.790 -2.776", "Si 1.548 -0.894 2.872", "Si -1.548 -0.894 2.872", "Si 0.000 1.788 2.872"]}, "notes_on_the_results": {"doubts": ["Every method takes the structures that r²SCAN prefers. At one or more sites, PBEsol probably prefers another form, so from its own lowest structures its energies would differ."]}, "run_times": ["r²SCAN relaxation of the perfect crystal, in VASP (8 atoms): 614 s on 16 vCPUs (AMD EPYC).", "r²SCAN relaxation of a fault, with single points of it and of the perfect crystal, in VASP (18 atoms): 239 s on 32 vCPUs (AMD EPYC).", "a search of a guest's sites and forms on the learned potential PET-MAD (216 atoms): 122 s on 16 vCPUs (AMD EPYC).", "r²SCAN runs of the wide cell without a guest, in VASP, 2 runs (216 atoms): 433 to 3,154 s each on 32 vCPUs (AMD EPYC).", "r²SCAN relaxation and single point of a guest at one site, in VASP, 42 runs (216 atoms): 2,223 to 7,512 s each on 32 vCPUs (AMD EPYC, Intel Xeon).", "HSE06 single points on r²SCAN's structures, in VASP, 3 runs (216 atoms): 1,066 to 1,303 s each on 32 vCPUs (AMD EPYC, Intel Xeon).", "PBEsol search for the perfect crystal's volume, in VASP (8 atoms): 41 s on 16 vCPUs (AMD EPYC).", "PBEsol single points on r²SCAN's structures, in VASP, 3 runs (216 atoms): 212 to 953 s each on 32 vCPUs (AMD EPYC)."]}